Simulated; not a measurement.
{"formula": "Fr4Sb2S5", "space_group": "Cm", "property": "Bader charges", "method": {"name": "r²SCAN+rVV10, with Bader's analysis of the density", "program": "our DFT code", "known_error": "In our tests on over 100 crystals, our DFT code's and VASP's mean charges of an element differed by 0.01 e in the median, and by about 0.3 e at most, in perchlorates, where our DFT code's match a calculation with all the electrons."}, "notes": ["Sites are numbered by element in the order of the structure's list, and are given only where an element's atoms differ by 0.05 e or more.", "A Bader charge is not an oxidation state: in a salt it's usually smaller, and in an alloy it also counts how the atoms share the space.", "Our own script averages the atoms' charges, and gives any maximum of the density on a bond between two like atoms of a non-metal or metalloid to those atoms.", "The values leave out spin–orbit coupling.", "The remaining notes are on the crystal's structure and ground state.", "Nearly all the compounds of Fr from which the hull is built are copies of like elements' compounds, so a missing competing phase is likelier than usual.", "The gap in r²SCAN+rVV10 is typically 20 to 30% too narrow, by our tests."], "structure": {"cell": {"a": 11.469, "b": 8.261, "c": 9.76, "beta": 105.82}, "sites": [["Fr", "2a", 0, 0, 0], ["Fr", "2a", 0.1118, 0, 0.5679], ["Fr", "2a", 0.362, 0, 0.3372], ["Fr", "2a", 0.6895, 0, 0.6269], ["Sb", "2a", 0.4472, 0, 0.8642], ["Sb", "2a", 0.7205, 0, 0.2377], ["S", "2a", 0.6738, 0, 0.9732], ["S", "4b", 0.1071, 0.2744, 0.2842], ["S", "4b", 0.4296, 0.2185, 0.6991]], "relaxed_in": "r²SCAN+rVV10", "starting_structure": "a guess, made by putting other elements into another crystal's structure, with its cell estimated from like compounds, by learned potentials and a fit to DFT's volumes"}, "values": {"mean_charges_e": {"Fr": 0.82, "Sb": 1.06, "S": -1.08}, "charges_of_unlike_sites_e": {"S1": -0.95, "S2": -1.11, "S3": -1.11}, "mean_basin_volumes_Å3": {"Fr": 43.4, "Sb": 33.6, "S": 37.2}}, "ground_state": {"method": "r²SCAN+rVV10", "program": "our DFT code", "energy_above_hull_meV_per_atom": 23, "magnetic_order": "none"}, "notes_on_the_results": {"notes": ["The basins leave out 4% of the cell, where the density is under 0.001 electrons per bohr³."]}, "run_times": {"this_property": ["Our DFT code, r²SCAN+rVV10 single point with Bader charges (11 atoms, 96 k-points): 32 s on 16 vCPUs (Intel Xeon)."]}}